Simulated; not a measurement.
{"formula": "Mg3Ge2", "space_group": "P4_32_12", "property": "Bader charges", "method": {"name": "r²SCAN, with Bader's analysis of the density", "program": "our DFT code", "known_error": "In our tests on over 100 crystals, our DFT code's and VASP's mean charges of an element differed by 0.01 e in the median, and by about 0.3 e at most, in perchlorates, where our DFT code's match a calculation with all the electrons."}, "notes": ["A Bader charge is not an oxidation state: in a salt it's usually smaller, and in an alloy it also counts how the atoms share the space.", "Our own script averages the atoms' charges, and gives any maximum of the density on a bond between two like atoms of a non-metal or metalloid to those atoms.", "Electrons between the atoms, as in an electride, count as an atom's unless the density has a maximum there."], "structure": {"cell": {"a": 5.34, "c": 13.764}, "sites": [["Mg", "4a", 0.1329, 0.1329, 0], ["Mg", "8b", 0.0988, 0.3737, 0.3847], ["Ge", "8b", 0.1061, 0.1804, 0.8023]], "relaxed_in": "r²SCAN", "starting_structure": "a guess, made by putting other elements into a known structure and scaling its cell"}, "values": {"mean_charges_e": {"Mg": 1.53, "Ge": -2.29}, "mean_basin_volumes_Å3": {"Mg": 7.3, "Ge": 38.2}}, "ground_state": {"method": "r²SCAN", "program": "our DFT code", "energy_above_hull_meV_per_atom": 184, "magnetic_order": "none"}, "run_times": {"this_property": ["Our DFT code, r²SCAN single point with Bader charges (20 atoms, 256 k-points): 24 s on 16 vCPUs (AMD EPYC)."]}}